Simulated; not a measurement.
{"formula": "In3AlSb4", "space_group": "I-42m", "property": "Bader charges", "method": {"name": "r²SCAN+rVV10, with Bader's analysis of the density", "program": "our DFT code", "known_error": "In our tests on over 100 crystals, our DFT code's and VASP's mean charges of an element differed by 0.01 e in the median, and by about 0.3 e at most, in perchlorates, where our DFT code's match a calculation with all the electrons."}, "notes": ["A Bader charge is not an oxidation state: in a salt it's usually smaller, and in an alloy it also counts how the atoms share the space.", "Our own script averages the atoms' charges, and gives any maximum of the density on a bond between two like atoms of a non-metal or metalloid to those atoms.", "The values leave out spin–orbit coupling.", "The remaining notes are on the crystal's structure and ground state.", "Without spin–orbit coupling, a narrow gap in r²SCAN+rVV10 of a compound of Sb, Te, Hg or Tl can be too wide as well as too narrow.", "With spin–orbit coupling a gap in r²SCAN+rVV10 is usually too narrow, so it needn't be nearer the real one than the gap without."], "values": {"mean_charges_e": {"In": 0.53, "Al": 1.79, "Sb": -0.84}, "mean_basin_volumes_Å3": {"In": 27.3, "Al": 10.5, "Sb": 43.2}}, "structure": {"cell": {"a": 6.427, "c": 12.842}, "sites": [["In", "2a", 0, 0, 0], ["In", "4d", 0, 0.5, 0.25], ["Al", "2b", 0, 0, 0.5], ["Sb", "8i", 0.2395, 0.2395, 0.3793]], "relaxed_in": "r²SCAN+rVV10", "starting_structure": "a guess, made by putting other elements into another crystal's structure, and relaxing or resizing it with learned potentials"}, "ground_state": {"method": "r²SCAN+rVV10", "program": "our DFT code", "energy_above_hull_meV_per_atom": 1, "magnetic_order": "none"}, "run_times": {"this_property": ["Our DFT code, r²SCAN+rVV10 single point with Bader charges (8 atoms, 147 k-points): 24 s on 4 vCPUs (AMD EPYC)."]}}